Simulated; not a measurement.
{"material": "R-3 Ba₂BiSbO₆(10-11) on I-42d MgGeP₂(100)", "family": "junctions of semiconductors and insulators", "design": {"substrate": "MgGeP2", "film": "Ba2BiSbO6", "fit": 1}, "method": "One abrupt interface between two stoichiometric slabs in vacuum, at 0 K, with the film strained to the substrate. Indices are on the axes of each space group's standard setting. Each crystal was relaxed beforehand in r²SCAN+rVV10 in VASP. The learned potential PET-MAD ranked its faces and endings, and with D3 chose the arrangement, and but for magnetic metals and some other magnets set the film's thinning and inner displacements and each slab's far face, which DFT holds as they are. r²SCAN+rVV10 in our DFT code (PAW, 480 eV, dipole correction) relaxed up to 6 Å on each side of the interface, and the same atoms of each slab alone, for up to three pairs of endings. The values are those of the pair with the highest work of separation less the cost of its two cuts, which is the potential's less what the bare slabs gain in DFT. Band edges are those of the unstrained bulk crystals in HSE06, plus any spin–orbit shift, lined up by the atoms' potentials in each slab's middle, and followed to the interface along any field there. The spin–orbit shifts of Ba₂BiSbO₆ are HSE06's own, on that build. They're how far the whole zone's edges move, against the mean potential, when the coupling is turned on. The spin–orbit shifts of MgGeP₂ are from r²SCAN in VASP.", "check_against_measurements": {"summary": "The valence offsets were compared with published measurements on 103 pairs, whatever face was measured, and the conduction offsets on 40, many of them derived from measured gaps. They were 0.91 and 0.93 eV off (root mean square). Half of the valence offsets were within 0.38 eV, but 19 missed by over 1 eV, and the worst by 3.9 eV. Sorted afterwards, those with a face that is said to be made neutral by a partly filled plane, or with a warning of a field, did no better than predicting no change, and those with a gap of over 6 eV were about 1.2 eV off. The work and the dipole are unchecked. About a fifth of the library was added after this comparison: most of its magnets, ordered alloys and semimetals, every crystal of over 24 atoms, and those with Pr, Nd or a noble gas.", "properties": {"valence offset": {"bar": "missed, with a mean error in a change of 0.92 eV, against a bar of 0.35 and 1.76 for predicting no change", "least_change_taken_as_resolved": "0.95 eV"}, "conduction offset": {"bar": "missed, with a mean error in a change of 0.70 eV, against a bar of 0.35 and 1.42 for predicting no change", "least_change_taken_as_resolved": "0.95 eV"}}}, "known_limit": "Our DFT code often warns that a k-mesh, which is shifted off Γ, lacks the crystal's symmetry. For 107 bulk crystals with that warning, the HSE06 gaps were within 0.1 eV of VASP's. Its effect on the slabs is untested.", "warnings": ["Nothing tests how far the two crystals would react in time, or whether this interface could be grown. Other faces, endings or oxygen contents can give very different values."], "caution": "Some of these results are doubtful; see the notes after them.", "substrate": {"formula": "MgGeP2", "space_group": "I-42d", "lattice_lengths_A": [5.746, 5.746, 10.588], "face": "(100)", "cells_in_the_ending": 1, "outer_planes_before_relaxing": "P₂, Mg₂Ge₂ at 1.4 Å, P₃ at 2.8 Å (the cut goes through a plane of P₄, and leaves it partly filled, with P₂)", "on_the_relaxed_bare_face": "each element's outermost atom lies at a depth of 0.0 Å for P, 1.4 Å for Ge and 1.6 Å for Mg", "hse06_gap_eV": 2.09, "r2scan_rvv10_gap_without_spin_orbit_coupling_eV": 1.67, "spin_orbit_coupling_included": true, "bare_ionisation_energy_eV": 5.74, "bare_electron_affinity_eV": 3.66}, "film": {"formula": "Ba2BiSbO6", "space_group": "R-3", "lattice_lengths_A": [6.066, 6.066, 14.669], "face": "(10-11)", "cells_in_the_ending": 2, "outer_planes_before_relaxing": "Bi, Ba₂O₄ at 1.2 Å, O₂ at 1.6 Å, Sb₂ at 2.5 Å", "on_the_relaxed_bare_face": "each element's outermost atom lies at a depth of 0.0 Å for Bi, 0.7 Å for O, 0.9 Å for Ba and 2.2 Å for Sb", "note": "The lattice lengths are the unstrained crystal's, and the bare levels the strained film's.", "hse06_gap_eV": 2.59, "r2scan_rvv10_gap_without_spin_orbit_coupling_eV": 2.34, "spin_orbit_coupling_included": true, "bare_ionisation_energy_eV": 3.83, "bare_electron_affinity_eV": 1.24}, "fit": "2 cells of Ba₂BiSbO₆(10-11) on 1 of MgGeP₂(100), with [1-10-1] along [010], in 60.8 Å² and 136 atoms; the film is strained by +1.1% and −4.5% in the plane and +1.8% along its normal", "values": {"valence_offset_eV": -0.45, "conduction_offset_eV": 0.06, "work_of_separation_J_per_m2": 0.98, "shortest_distance_across_A": 1.62, "interface_dipole_eV": -2.36, "alignment": "between types I and II, as the two conduction edges are nearly level"}, "standard_errors": {}, "definitions": {"valence_offset_eV": "The film's valence edge less the substrate's.", "conduction_offset_eV": "The film's conduction edge less the substrate's.", "work_of_separation_J_per_m2": "The energy to part the interface into two relaxed slabs, with the film still strained.", "shortest_distance_across_A": "The shortest distance between an atom of the substrate and one of the film.", "interface_dipole_eV": "How far joining raises the film's levels against the substrate's, from where a common vacuum level puts them."}, "search": ["the learned potential PET-MAD, with D3's dispersion, relaxed 64 placings of 2 pairs of endings, and has a work of separation of 0.91 J/m² for this one", "MgGeP₂ ends, before relaxing and in one cell of its face, in P₂, Mg₂Ge₂ at 1.4 Å, P₃ at 2.8 Å (the cut goes through a plane of P₄, and leaves it partly filled, with P₂)", "Ba₂BiSbO₆(10-11) is made neutral by a partly filled outer plane, and ends, before relaxing and in 2 cells of its face, in Bi, Ba₂O₄ at 1.2 Å, O₂ at 1.6 Å, Sb₂ at 2.5 Å"], "other_endings": ["in the same DFT with MgGeP₂ ending in P₂, Mg₂Ge₂ at 1.6 Å, P₃ at 3.0 Å (the cut goes through a plane of P₃, and leaves it partly filled, with P₂), which ranks 0.27 J/m² behind: valence offset −0.59 eV, conduction offset −0.08 eV, dipole −2.67 eV and work of separation 0.83 J/m², with a bare ionisation energy of 5.92 eV for MgGeP₂ and O–P nearest across (its joined cell's furthest atom, of P, moved 1.34 Å; less sure, for states deep in a bare slab's gap, a rearranged joined cell and a rearranged bare slab)"], "bonding": "shortest distance across 1.62 Å (O–P, the film's atom first); contacts within 1.17 times their covalent radii and 0.7 Å of both atoms' shortest: O–P 3.3 per nm² at 1.62–1.63 Å, O–Mg 1.6 per nm² at 1.94 Å, Bi–P 1.6 per nm² at 2.87 Å, Bi–Mg 1.6 per nm² at 2.99 Å, Ba–Ge 3.3 per nm² at 3.37–3.82 Å", "structure": {"cell_A": [[5.746, 0.0, 0.0], [0.0, 10.588, 0.0], [0.0, 0.0, 53.76]], "symbols": "P P Mg Mg Ge Ge P P P P Mg Mg Ge Ge P P P P Mg Mg Ge Ge P P P P Mg Mg Ge Ge P P P P Mg Mg Ge Ge P P P P Mg Mg Ge Ge P P P P Mg Mg Ge Ge P P Bi O O Ba Ba O O O O Sb Sb O O O O Ba Ba O O Bi Bi O O Ba Ba O O O O Sb Sb O O O O Ba Ba O O Bi Bi O O Ba Ba O O O O Sb Sb O O O O Ba Ba O O Bi Bi O O Ba Ba O O O O Sb Sb O O O O Ba Ba O O Bi", "substrate_atoms": 56, "positions_from_the_learned_potential_A": [[3.9, 5.69, 6.78], [2.24, 4.25, 6.96], [5.26, 0.74, 8.63], [3.18, 7.46, 8.41], [0.03, 5.06, 8.27], [3.33, 2.54, 8.22], [4.5, 3.84, 9.77], [1.73, 1.38, 9.57], [1.16, 6.67, 9.58], [4.31, 9.28, 9.79], [2.85, 5.29, 11.08], [0.17, 2.52, 11.25], [2.84, 10.59, 11.09], [0.0, 7.96, 11.12], [1.44, 9.26, 12.38], [4.48, 6.62, 12.56], [4.14, 1.32, 12.56], [1.44, 3.97, 12.73], [5.75, 0.0, 13.99], [2.87, 7.94, 13.99], [5.75, 5.29, 13.99], [2.87, 2.65, 13.99], [4.31, 3.97, 15.26], [1.61, 1.32, 15.43], [1.26, 6.62, 15.43], [4.31, 9.26, 15.6], [2.87, 5.29, 16.87], [5.75, 2.65, 16.87], [2.87, 0.0, 16.87], [5.75, 7.94, 16.87], [1.44, 9.26, 18.13], [4.48, 6.62, 18.3], [4.14, 1.32, 18.3], [1.44, 3.97, 18.48], [5.75, 0.0, 19.74], [2.87, 7.94, 19.74], [5.75, 5.29, 19.74], [2.87, 2.65, 19.74], [4.31, 3.97, 21.0], [1.61, 1.32, 21.18], [1.26, 6.62, 21.18], [4.3, 9.28, 21.34], [2.94, 5.4, 22.61], [0.0, 2.61, 22.63], [2.83, 10.58, 22.62], [0.05, 7.99, 22.57], [1.55, 9.14, 23.94], [4.47, 6.78, 24.12], [4.19, 1.18, 24.09], [1.56, 3.95, 24.14], [5.04, 9.5, 25.13], [3.44, 6.88, 26.67], [0.17, 5.36, 25.34], [2.9, 2.58, 25.5], [4.19, 4.32, 26.61], [0.83, 7.16, 26.74], [4.86, 9.43, 46.98], [5.02, 0.78, 46.28], [2.1, 6.33, 46.14], [2.09, 1.2, 46.06], [5.05, 5.61, 45.96], [0.62, 3.31, 45.69], [3.15, 9.14, 45.85], [3.57, 3.29, 45.72], [0.32, 8.5, 45.59], [4.96, 2.38, 44.74], [2.07, 7.68, 44.8], [0.58, 1.3, 43.81], [3.71, 6.92, 43.95], [3.61, 1.3, 43.77], [0.91, 6.55, 43.6], [2.11, 4.16, 43.63], [4.89, 9.41, 43.38], [4.95, 3.79, 43.31], [1.98, 9.06, 43.36], [2.03, 0.59, 42.25], [4.93, 5.88, 42.25], [2.04, 2.64, 41.13], [4.91, 7.94, 41.13], [4.91, 2.35, 40.98], [2.04, 7.65, 40.98], [3.24, 5.18, 40.85], [0.36, 10.47, 40.85], [0.49, 4.94, 40.63], [3.37, 10.23, 40.63], [2.02, 4.08, 39.72], [4.9, 9.38, 39.72], [3.56, 3.23, 38.82], [0.68, 8.52, 38.82], [0.81, 2.99, 38.6], [3.68, 8.28, 38.6], [4.88, 5.81, 38.46], [2.01, 0.52, 38.46], [2.01, 5.52, 38.31], [4.88, 0.23, 38.31], [4.88, 2.31, 37.2], [2.01, 7.6, 37.2], [4.88, 4.39, 36.1], [2.01, 9.68, 36.1], [2.01, 4.1, 35.94], [4.88, 9.39, 35.94], [0.33, 6.92, 35.81], [3.2, 1.63, 35.81], [3.33, 6.68, 35.59], [0.46, 1.39, 35.59], [4.86, 5.83, 34.69], [1.99, 0.53, 34.69], [0.65, 4.97, 33.78], [3.52, 10.26, 33.78], [3.65, 4.73, 33.56], [0.78, 10.03, 33.56], [1.97, 7.56, 33.43], [4.85, 2.26, 33.43], [4.85, 7.27, 33.27], [1.98, 1.97, 33.27], [1.96, 4.04, 32.18], [4.85, 9.3, 32.27], [2.05, 5.93, 30.74], [4.79, 0.76, 31.0], [4.82, 5.84, 30.75], [1.94, 0.53, 30.84], [3.15, 8.55, 31.0], [0.17, 3.39, 30.71], [0.45, 8.18, 30.67], [3.22, 3.09, 30.48], [2.05, 7.62, 29.67], [4.74, 2.19, 29.62], [3.61, 7.08, 28.62], [0.51, 1.48, 28.69], [0.81, 6.61, 28.34], [3.41, 1.14, 28.55], [4.98, 9.46, 28.74], [1.7, 3.86, 28.47], [1.89, 9.32, 28.64], [4.67, 3.89, 28.1], [2.43, 0.03, 26.83]], "relaxed_positions_A": [[3.9, 5.69, 6.78], [2.24, 4.25, 6.96], [5.26, 0.74, 8.63], [3.18, 7.46, 8.41], [0.03, 5.06, 8.27], [3.33, 2.54, 8.22], [4.5, 3.84, 9.77], [1.73, 1.38, 9.57], [1.16, 6.67, 9.58], [4.31, 9.28, 9.79], [2.85, 5.29, 11.08], [0.17, 2.52, 11.25], [2.84, 10.59, 11.09], [0.0, 7.96, 11.12], [1.44, 9.26, 12.38], [4.48, 6.62, 12.56], [4.14, 1.32, 12.56], [1.44, 3.97, 12.73], [5.75, 0.0, 13.99], [2.87, 7.94, 13.99], [5.75, 5.29, 13.99], [2.87, 2.65, 13.99], [4.31, 3.97, 15.26], [1.61, 1.32, 15.43], [1.26, 6.62, 15.43], [4.31, 9.26, 15.6], [2.87, 5.29, 16.87], [5.75, 2.65, 16.87], [2.87, 0.0, 16.87], [5.75, 7.94, 16.87], [1.44, 9.26, 18.13], [4.48, 6.62, 18.3], [4.14, 1.32, 18.3], [1.44, 3.97, 18.48], [5.75, 0.0, 19.74], [2.87, 7.94, 19.74], [5.75, 5.29, 19.74], [2.87, 2.65, 19.74], [4.31, 3.97, 21.0], [1.61, 1.32, 21.18], [1.26, 6.62, 21.18], [4.3, 9.29, 21.31], [2.93, 5.42, 22.68], [0.02, 2.63, 22.68], [2.87, 10.62, 22.61], [-0.01, 7.94, 22.53], [1.58, 9.06, 23.77], [4.48, 6.85, 24.22], [4.16, 1.22, 24.14], [1.58, 3.96, 24.23], [4.93, 9.52, 24.91], [3.35, 6.86, 27.0], [0.11, 5.31, 25.41], [2.72, 2.38, 25.7], [4.05, 4.31, 26.71], [0.3, 7.07, 27.07], [4.57, 9.61, 47.21], [4.74, 0.95, 46.51], [1.81, 6.5, 46.37], [1.81, 1.38, 46.29], [4.76, 5.78, 46.19], [0.34, 3.48, 45.92], [2.87, 9.31, 46.07], [3.28, 3.46, 45.94], [0.03, 8.67, 45.82], [4.68, 2.56, 44.97], [1.79, 7.85, 45.02], [0.3, 1.47, 44.03], [3.42, 7.1, 44.18], [3.33, 1.47, 44.0], [0.63, 6.73, 43.82], [1.82, 4.33, 43.86], [4.6, 9.59, 43.61], [4.67, 3.96, 43.54], [1.7, 9.24, 43.59], [1.75, 0.77, 42.48], [4.65, 6.06, 42.48], [1.76, 2.82, 41.36], [4.63, 8.12, 41.36], [4.63, 2.53, 41.21], [1.76, 7.83, 41.21], [2.95, 5.35, 41.08], [0.08, 10.65, 41.08], [0.21, 5.12, 40.85], [3.08, 10.41, 40.85], [1.74, 4.26, 39.95], [4.61, 9.55, 39.95], [3.27, 3.4, 39.05], [0.4, 8.7, 39.05], [0.53, 3.17, 38.82], [3.4, 8.46, 38.82], [4.6, 5.99, 38.69], [1.72, 0.7, 38.69], [1.73, 5.7, 38.54], [4.6, 0.41, 38.54], [4.6, 2.49, 37.43], [1.73, 7.78, 37.43], [4.6, 4.57, 36.32], [1.72, 9.86, 36.32], [1.73, 4.28, 36.17], [4.6, 9.57, 36.17], [0.05, 7.1, 36.04], [2.92, 1.81, 36.04], [3.05, 6.86, 35.82], [0.18, 1.57, 35.82], [4.58, 6.0, 34.91], [1.71, 0.71, 34.91], [0.37, 5.15, 34.01], [3.24, 10.44, 34.01], [3.37, 4.91, 33.79], [0.5, 10.2, 33.79], [1.69, 7.74, 33.66], [4.56, 2.44, 33.66], [4.57, 7.44, 33.5], [1.69, 2.15, 33.5], [1.7, 4.24, 32.39], [4.56, 9.48, 32.46], [1.75, 6.23, 31.16], [4.5, 1.0, 31.35], [4.56, 5.98, 30.94], [1.63, 0.71, 31.04], [2.79, 8.84, 31.23], [0.05, 3.55, 30.86], [0.04, 8.38, 30.77], [3.12, 3.53, 30.79], [1.73, 7.79, 29.95], [4.48, 2.39, 29.92], [3.29, 7.2, 28.91], [0.16, 1.54, 28.97], [0.64, 6.58, 28.58], [3.08, 1.51, 28.96], [4.51, 9.81, 28.83], [1.54, 3.7, 28.57], [1.55, 9.41, 28.84], [4.53, 4.02, 28.23], [1.66, -0.99, 26.59]], "largest_force_eV_per_A": 0.052}, "notes_on_the_results": {"warnings": ["MgGeP₂'s bare levels, and so the dipole, are those of its partly filled plane, and may be far from a real surface's. So may the line-up, where the crystals hardly bond.", "Ba₂BiSbO₆'s bare levels, and so the dipole, are those of its partly filled plane, and may be far from a real surface's. So may the line-up, where the crystals hardly bond.", "The joined cell has rearranged, moving an atom of Mg in MgGeP₂ by 1.9 Å and an atom of Bi in Ba₂BiSbO₆ by 1.8 Å, and another search could end elsewhere.", "The crystals have begun to react or mix, and the values include that. These atoms have lost at least half of their shortest bonds to their own crystal, and are bonded to the other: 1 Bi of Ba₂BiSbO₆ (from O to P).", "The comparison with measurements had no search of the whole zone, and took every spin–orbit shift from r²SCAN, so it doesn't test how the edges of Ba₂BiSbO₆ are found here."]}, "run_times": ["structure search with the learned potential PET-MAD and D3 (136 atoms): 481 s on 16 vCPUs (AMD EPYC).", "r²SCAN+rVV10 potentials and edges of a bulk crystal in our DFT code, 2 runs (8 to 10 atoms): 5 s each on 16 vCPUs (AMD EPYC).", "HSE06 band edges of a bulk crystal in our DFT code, 2 runs (8 to 10 atoms): 10 to 11 s each on 16 vCPUs (AMD EPYC, Intel Xeon).", "r²SCAN+rVV10 relaxation of a slab in our DFT code, 5 runs (56 to 136 atoms): 43 to 3,209 s each on 16 vCPUs (AMD EPYC, Intel Xeon).", "r²SCAN+rVV10 single point of a slab in our DFT code, 5 runs (56 to 136 atoms): 15 to 196 s each on 16 vCPUs (AMD EPYC, Intel Xeon).", "HSE06 band edges of MgGeP₂, at listed points and over the zone, in our DFT code (8 atoms): 14 s on 16 vCPUs (AMD EPYC).", "HSE06 band edges of Ba₂BiSbO₆, at listed points and over the zone, in our DFT code (10 atoms): 13 s on 16 vCPUs (AMD EPYC).", "HSE06 band edges of Ba₂BiSbO₆ over the zone, without and with spin–orbit coupling, each started from r²SCAN, in our DFT code (10 atoms): 150 s on 16 vCPUs (Intel Xeon)."]}